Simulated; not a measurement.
{"formula": "La3Rh3Te4", "space_group": "I-43d", "property": "orbital make-up of the electronic states", "method": {"name": "r²SCAN, with Löwdin's projections of the states", "program": "our DFT code", "known_error": "In our tests on 61 crystals, our DFT code and VASP agreed within 0.05 eV on a centre and 1 point on a share nine times in ten, but another choice of orbitals often changes a share by 10 to 60% of itself, and typically moves a centre by 0.1 eV, or by 0.3 for an early metal's d and 0.7 for a metal's p."}, "notes": ["Our DFT code projects the states on free atoms' orbitals, made orthogonal by Löwdin's method, and our own script averages over energy, so counts and shares are approximate.", "A shell's centre is the mean energy of the middle 80% of its filled states, over all its element's atoms, and its marks are the means around their 10% and 90% points. Its count includes its share of the bonds, so a formally empty shell has one too.", "Energies are from the Fermi level, and states are counted down to −12 eV, or −17 for La 5d, Te 5s and Te 5p. A shell may have gaps between its marks, so its centre is a mean and needn't be a level. Weight in a distant band can pull a mark far out, and the centre too.", "Densities of states are of both spins, and are converged to about 5%, except beside narrow peaks and in dips. Those at the Fermi level are averaged over about 0.1 eV, so beside a steep edge they take in its tail.", "The rest of the states lies in shells that aren't named, such as most elements' outer s, or in no orbital, as between the atoms. Most metals' empty p shells aren't projected on, so their neighbours' counts and shares take in part of that weight.", "The d shell of La is wide enough to take in part of the neighbours' states, so its weight in the filled states and at the Fermi level can be too high.", "The f shell of La is empty in the free atom, so its count is mixed in from other states, and its weight in the filled states and at the Fermi level depends much on the projection.", "These states are calculated without spin–orbit coupling, which would split Te 5p."], "caution": "The crystal's structure or ground state is in some doubt; see the notes after the results.", "structure": {"cell": {"a": 9.968}, "sites": [["La", "12a", 0.375, 0, 0.25], ["Rh", "12b", 0.875, 0, 0.25], ["Te", "16c", 0.0781, 0.0781, 0.0781]], "relaxed_in": "r²SCAN", "starting_structure": "a guess, made by putting other elements into another crystal's structure, and relaxing or resizing it with learned potentials"}, "values": {"filled_shells": {"La 5d": {"electrons_per_atom": 2.1, "centre_eV": -2.48, "lower_mark_eV": null, "upper_mark_eV": -0.3}, "La 4f": {"electrons_per_atom": 0.2, "centre_eV": -1.63, "lower_mark_eV": -4.0, "upper_mark_eV": -0.2}, "Rh 4d": {"electrons_per_atom": 8.5, "centre_eV": -1.84, "lower_mark_eV": -3.9, "upper_mark_eV": -0.5}, "Te 5s": {"electrons_per_atom": 1.7, "centre_eV": -11.59, "lower_mark_eV": -12.0, "upper_mark_eV": -9.1}, "Te 5p": {"electrons_per_atom": 4.3, "centre_eV": -3.41, "lower_mark_eV": -5.0, "upper_mark_eV": -0.7}}, "states_at_the_fermi_level_per_eV_per_atom": 1.41, "mean_states_per_eV_per_atom_in_ranges_from_the_fermi_level": {"−1.5 to 0 eV": 1.06, "−0.3 to 0 eV": 1.22, "0 to 0.3 eV": 0.68, "0 to 1.5 eV": 0.14}, "shares_at_the_fermi_level_percent": {"Rh 4d": 39, "Te 5p": 29, "La 5d": 22, "La 4f": 3, "Te 5s": 1, "the rest": 6}, "states_at_the_fermi_level_per_eV_per_atom_of_its_element": {"La 5d": 1.05, "La 4f": 0.16, "Rh 4d": 1.84, "Te 5s": 0.023, "Te 5p": 1.01}}, "ground_state": {"method": "r²SCAN", "program": "our DFT code", "energy_above_hull_meV_per_atom": 54, "magnetic_order": "none", "kind_of_order_is_decided_in_this_method": false}, "notes_on_the_results": {"notes": ["Part of La 5d lies far down, among the s bands, which pull its lower mark down to −8.0 eV, so that isn't given as a value.", "Within 1.5 eV of the Fermi level the density of states, per eV and atom and averaged over about 0.1 eV, is highest (1.60) at −1.20 eV. It stays above half of that from −2.08 to −1.07 eV, which reaches beyond those 1.5 eV. Unaveraged, it is under 0.002, as in a gap or a very light band, from about +0.18 to +1.63 eV.", "The remaining notes are on the crystal's structure and ground state.", "The magnetic order is undecided, since the lowest states are too close to rank with confidence."]}, "run_times": {"this_property": ["Our DFT code, r²SCAN single point with density of states (20 atoms, 5×5×5 k-mesh, 10×10×10 k-mesh for the density of states): 1.7 min on 16 vCPUs (Intel Xeon)."]}}